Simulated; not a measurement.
{"material": "P6₃/mmc InSe(0001) on R-3m Bi₂Te₃(0001)", "family": "junctions of semiconductors and insulators", "design": {"substrate": "Bi2Te3", "film": "InSe", "fit": 1}, "method": "One abrupt interface between two stoichiometric slabs in vacuum, at 0 K, with the film strained to the substrate. Indices are on the axes of each space group's standard setting. Each crystal was relaxed beforehand in r²SCAN+rVV10 in VASP. The learned potential PET-MAD ranked its faces and endings, and with D3 chose the arrangement, and but for magnetic metals and some other magnets set the film's thinning and inner displacements and each slab's far face, which DFT holds as they are. r²SCAN+rVV10 in our DFT code (PAW, 480 eV, dipole correction) relaxed up to 6 Å on each side of the interface, and the same atoms of each slab alone, for up to three pairs of endings. The values are those of the pair with the highest work of separation less the cost of its two cuts, which is the potential's less what the bare slabs gain in DFT. Band edges are those of the unstrained bulk crystals in HSE06, plus any spin–orbit shift, lined up by the atoms' potentials in each slab's middle, and followed to the interface along any field there. The spin–orbit shifts of Bi₂Te₃ are HSE06's own, on that build. They're how far the whole zone's edges move, against the mean potential, when the coupling is turned on. The spin–orbit shifts of InSe are from r²SCAN in VASP.", "check_against_measurements": {"summary": "The valence offsets were compared with published measurements on 103 pairs, whatever face was measured, and the conduction offsets on 40, many of them derived from measured gaps. They were 0.91 and 0.93 eV off (root mean square). Half of the valence offsets were within 0.38 eV, but 19 missed by over 1 eV, and the worst by 3.9 eV. Sorted afterwards, those with a face that is said to be made neutral by a partly filled plane, or with a warning of a field, did no better than predicting no change, and those with a gap of over 6 eV were about 1.2 eV off. The work and the dipole are unchecked. About a fifth of the library was added after this comparison: most of its magnets, ordered alloys and semimetals, every crystal of over 24 atoms, and those with Pr, Nd or a noble gas.", "properties": {"valence offset": {"bar": "missed, with a mean error in a change of 0.92 eV, against a bar of 0.35 and 1.76 for predicting no change", "least_change_taken_as_resolved": "0.95 eV"}, "conduction offset": {"bar": "missed, with a mean error in a change of 0.70 eV, against a bar of 0.35 and 1.42 for predicting no change", "least_change_taken_as_resolved": "0.95 eV"}}}, "known_limit": "Our DFT code often warns that a k-mesh, which is shifted off Γ, lacks the crystal's symmetry. For 107 bulk crystals with that warning, the HSE06 gaps were within 0.1 eV of VASP's. Its effect on the slabs is untested.", "warnings": ["Nothing tests how far the two crystals would react in time, or whether this interface could be grown. Other faces, endings or oxygen contents can give very different values."], "caution": "Some of these results are doubtful; see the notes after them.", "substrate": {"formula": "Bi2Te3", "space_group": "R-3m", "lattice_lengths_A": [4.393, 4.393, 31.582], "face": "(0001)", "cells_in_the_ending": 1, "outer_planes_before_relaxing": "Te, Bi at 1.7 Å", "on_the_relaxed_bare_face": "each element's outermost atom lies at a depth of 0.0 Å for Te and 1.7 Å for Bi", "hse06_gap_eV": 0.08, "r2scan_rvv10_gap_without_spin_orbit_coupling_eV": 0.72, "spin_orbit_coupling_included": true, "bare_ionisation_energy_eV": 5.3, "bare_electron_affinity_eV": 5.21}, "film": {"formula": "InSe", "space_group": "P6_3/mmc", "lattice_lengths_A": [4.026, 4.026, 16.911], "face": "(0001)", "cells_in_the_ending": 1, "outer_planes_before_relaxing": "Se, In at 1.3 Å", "on_the_relaxed_bare_face": "each element's outermost atom lies at a depth of 0.0 Å for Se and 1.3 Å for In", "note": "The lattice lengths are the unstrained crystal's, and the bare levels the strained film's.", "hse06_gap_eV": 1.12, "r2scan_rvv10_gap_without_spin_orbit_coupling_eV": 0.81, "spin_orbit_coupling_included": true, "bare_ionisation_energy_eV": 5.62, "bare_electron_affinity_eV": 4.5}, "fit": "9 cells of InSe(0001) on 7 of Bi₂Te₃(0001), with [2-1-10] along [41-50], in 117.0 Å² and 213 atoms; the film is strained by −3.8% and −3.8% in the plane and +2.2% along its normal", "values": {"valence_offset_eV": -0.32, "conduction_offset_eV": 0.72, "work_of_separation_J_per_m2": 0.22, "shortest_distance_across_A": 3.56, "interface_dipole_eV": 0.01, "alignment": "straddling (type I), with the lower conduction edge in Bi₂Te₃ and the higher valence edge in Bi₂Te₃"}, "standard_errors": {}, "definitions": {"valence_offset_eV": "The film's valence edge less the substrate's.", "conduction_offset_eV": "The film's conduction edge less the substrate's.", "work_of_separation_J_per_m2": "The energy to part the interface into two relaxed slabs, with the film still strained.", "shortest_distance_across_A": "The shortest distance between an atom of the substrate and one of the film.", "interface_dipole_eV": "How far joining raises the film's levels against the substrate's, from where a common vacuum level puts them."}, "search": ["the learned potential PET-MAD, with D3's dispersion, relaxed 32 placings, and has a work of separation of 0.23 J/m² for this one", "Bi₂Te₃ ends, before relaxing and in one cell of its face, in Te, Bi at 1.7 Å", "InSe ends, before relaxing and in one cell of its face, in Se, In at 1.3 Å"], "other_endings": [], "bonding": "shortest distance across 3.56 Å (Se–Te, the film's atom first); contacts within 1.17 times their covalent radii and 0.7 Å of both atoms' shortest: none", "structure": {"cell_A": [[-2.197, 11.414, 0.0], [-8.786, -7.609, 0.0], [0.0, 0.0, 69.12]], "symbols": "Te Bi Te Bi Te Te Bi Te Bi Te Te Bi Te Bi Te Te Bi Te Bi Te Te Bi Te Bi Te Te Bi Te Bi Te Te Bi Te Bi Te Te Bi Te Bi Te Te Bi Te Bi Te Te Bi Te Bi Te Te Bi Te Bi Te Te Bi Te Bi Te Te Bi Te Bi Te Te Bi Te Bi Te Te Bi Te Bi Te Te Bi Te Bi Te Te Bi Te Bi Te Te Bi Te Bi Te Te Bi Te Bi Te Te Bi Te Bi Te Te Bi Te Bi Te Se In In Se Se In In Se Se In In Se Se In In Se Se In In Se Se In In Se Se In In Se Se In In Se Se In In Se Se In In Se Se In In Se Se In In Se Se In In Se Se In In Se Se In In Se Se In In Se Se In In Se Se In In Se Se In In Se Se In In Se Se In In Se Se In In Se Se In In Se Se In In Se Se In In Se Se In In Se Se In In Se", "substrate_atoms": 105, "positions_from_the_learned_potential_A": [[-6.58, -3.8, 7.18], [-4.39, -2.53, 8.89], [-6.59, -1.26, 10.96], [-6.59, -3.8, 12.99], [-4.39, -2.54, 14.71], [-6.59, -1.27, 17.72], [-4.39, -0.0, 19.44], [-4.39, -2.54, 21.48], [-6.59, -1.27, 23.52], [-4.39, -0.0, 25.24], [-4.39, -2.54, 28.25], [-6.59, -1.27, 29.97], [-6.59, -3.8, 32.01], [-4.4, -2.55, 34.07], [-6.6, -1.27, 35.78], [-8.78, 0.0, 7.18], [-6.58, 1.27, 8.89], [-8.78, 2.54, 10.96], [-8.79, 0.0, 12.99], [-6.59, 1.27, 14.71], [-8.79, 2.54, 17.72], [-6.59, 3.8, 19.44], [-6.59, 1.27, 21.48], [-8.79, 2.54, 23.52], [-6.59, 3.8, 25.24], [-6.59, 1.27, 28.25], [-8.79, 2.54, 29.97], [-8.79, 0.0, 31.98], [-6.6, 1.25, 34.06], [-8.77, 2.54, 35.77], [-4.39, 0.0, 7.18], [-2.19, 1.27, 8.89], [-4.39, 2.54, 10.96], [-4.39, 0.0, 12.99], [-2.2, 1.27, 14.71], [-4.39, 2.54, 17.72], [-2.2, 3.8, 19.44], [-2.2, 1.27, 21.48], [-4.39, 2.54, 23.52], [-2.2, 3.8, 25.24], [-2.2, 1.27, 28.25], [-4.39, 2.54, 29.97], [-4.39, -0.01, 32.01], [-2.21, 1.26, 34.05], [-4.42, 2.51, 35.76], [-6.58, 3.81, 7.18], [-4.39, 5.08, 8.89], [-6.59, 6.34, 10.96], [-6.59, 3.8, 12.99], [-4.39, 5.07, 14.71], [-6.59, 6.34, 17.72], [-4.39, 7.61, 19.44], [-4.39, 5.07, 21.48], [-6.59, 6.34, 23.52], [-4.39, 7.61, 25.24], [-4.39, 5.07, 28.25], [-6.59, 6.34, 29.97], [-6.6, 3.81, 32.01], [-4.41, 5.07, 34.08], [-6.59, 6.35, 35.8], [-10.98, 3.81, 7.18], [-8.78, 5.08, 8.89], [-8.78, -5.07, 10.96], [-8.79, -7.61, 12.99], [-8.79, 5.07, 14.71], [-8.79, -5.07, 17.72], [-6.59, -3.8, 19.44], [-8.79, 5.07, 21.48], [-8.79, -5.07, 23.52], [-6.59, -3.8, 25.24], [-8.79, 5.07, 28.25], [-8.79, -5.07, 29.97], [-10.98, 3.81, 32.02], [-8.78, 5.08, 34.07], [-8.8, -5.04, 35.74], [-2.19, 3.81, 7.18], [-8.78, -2.53, 8.89], [-2.19, 6.34, 10.96], [-2.2, 3.8, 12.99], [-8.79, -2.54, 14.71], [-2.2, 6.34, 17.72], [-8.79, -0.0, 19.44], [-8.79, -2.54, 21.48], [-2.2, 6.34, 23.52], [-8.79, -0.0, 25.24], [-8.79, -2.54, 28.25], [-2.2, 6.34, 29.97], [-2.21, 3.8, 32.02], [-8.8, -2.52, 34.05], [-2.2, 6.34, 35.78], [-4.39, 7.61, 7.18], [-2.19, 8.88, 8.89], [-2.19, -1.26, 10.96], [-4.39, 7.61, 12.99], [-2.2, 8.88, 14.71], [-2.2, -1.27, 17.72], [-0.0, -0.0, 19.44], [-2.2, 8.88, 21.48], [-2.2, -1.27, 23.52], [-0.0, -0.0, 25.24], [-2.2, 8.88, 28.25], [-2.2, -1.27, 29.97], [-4.39, 7.6, 32.02], [-2.19, 8.87, 34.06], [-2.17, -1.29, 35.75], [-10.06, 1.93, 61.94], [-8.6, 0.24, 60.59], [-8.6, 0.24, 57.81], [-10.06, 1.93, 56.46], [-8.59, 0.24, 53.29], [-10.06, 1.93, 51.95], [-10.06, 1.93, 49.17], [-8.59, 0.24, 47.82], [-10.06, 1.93, 44.65], [-8.6, 0.23, 43.3], [-8.6, 0.23, 40.51], [-10.1, 1.9, 39.17], [-8.6, -5.68, 61.94], [-9.33, 4.04, 60.59], [-9.33, 4.05, 57.81], [-8.6, -5.68, 56.46], [-9.33, 4.04, 53.29], [-8.6, -5.68, 51.95], [-8.59, -5.68, 49.17], [-9.33, 4.04, 47.82], [-8.6, -5.68, 44.65], [-9.33, 4.04, 43.31], [-9.32, 3.99, 40.54], [-8.6, -5.72, 39.23], [-9.33, -1.88, 61.94], [-7.87, -3.57, 60.59], [-7.86, -3.56, 57.81], [-9.33, -1.87, 56.46], [-7.86, -3.57, 53.29], [-9.33, -1.87, 51.95], [-9.33, -1.87, 49.17], [-7.86, -3.56, 47.82], [-9.33, -1.88, 44.65], [-7.86, -3.57, 43.3], [-7.86, -3.58, 40.53], [-9.31, -1.9, 39.16], [-7.13, 4.47, 61.94], [-5.67, 2.78, 60.59], [-5.67, 2.78, 57.81], [-7.13, 4.47, 56.46], [-5.67, 2.78, 53.29], [-7.13, 4.47, 51.95], [-7.13, 4.47, 49.17], [-5.66, 2.78, 47.82], [-7.13, 4.46, 44.65], [-5.67, 2.77, 43.3], [-5.66, 2.77, 40.51], [-7.14, 4.44, 39.15], [-5.67, -3.14, 61.94], [-6.4, 6.58, 60.59], [-6.4, 6.58, 57.81], [-5.67, -3.14, 56.46], [-6.4, 6.58, 53.29], [-5.67, -3.14, 51.95], [-5.66, -3.14, 49.17], [-6.4, 6.58, 47.82], [-5.67, -3.15, 44.65], [-6.4, 6.57, 43.3], [-6.41, 6.56, 40.5], [-5.67, -3.16, 39.15], [-6.4, 0.66, 61.94], [-4.94, -1.03, 60.59], [-4.93, -1.03, 57.81], [-6.4, 0.66, 56.46], [-4.93, -1.03, 53.29], [-6.4, 0.66, 51.95], [-6.4, 0.66, 49.17], [-4.93, -1.03, 47.82], [-6.4, 0.66, 44.65], [-4.94, -1.03, 43.3], [-4.98, -1.04, 40.52], [-6.41, 0.68, 39.15], [-4.2, 7.0, 61.94], [-2.74, 5.31, 60.59], [-2.74, 5.31, 57.81], [-4.2, 7.0, 56.46], [-2.74, 5.31, 53.29], [-4.2, 7.0, 51.95], [-4.2, 7.0, 49.17], [-2.74, 5.31, 47.82], [-4.21, 7.0, 44.65], [-2.74, 5.31, 43.3], [-2.73, 5.34, 40.52], [-4.22, 7.0, 39.15], [-2.74, -0.61, 61.94], [-3.47, 9.12, 60.59], [-3.47, 9.12, 57.81], [-2.74, -0.6, 56.46], [-3.47, 9.12, 53.29], [-2.74, -0.61, 51.95], [-2.74, -0.61, 49.17], [-3.47, 9.12, 47.82], [-2.74, -0.61, 44.65], [-3.47, 9.11, 43.31], [-3.51, 9.11, 40.53], [-2.77, -0.58, 39.22], [-3.47, 3.2, 61.94], [-2.01, 1.51, 60.59], [-2.01, 1.51, 57.81], [-3.47, 3.2, 56.46], [-2.0, 1.51, 53.29], [-3.47, 3.2, 51.95], [-3.47, 3.2, 49.17], [-2.0, 1.51, 47.82], [-3.47, 3.19, 44.65], [-2.01, 1.5, 43.33], [-2.01, 1.51, 40.57], [-3.44, 3.21, 39.2]], "relaxed_positions_A": [[-6.58, -3.8, 7.18], [-4.39, -2.53, 8.89], [-6.59, -1.26, 10.96], [-6.59, -3.8, 12.99], [-4.39, -2.54, 14.71], [-6.59, -1.27, 17.72], [-4.39, 0.0, 19.44], [-4.39, -2.54, 21.48], [-6.59, -1.27, 23.52], [-4.39, 0.0, 25.24], [-4.39, -2.54, 28.25], [-6.59, -1.27, 29.97], [-6.59, -3.8, 32.01], [-4.4, -2.55, 34.07], [-6.6, -1.27, 35.78], [-8.78, 0.0, 7.18], [-6.58, 1.27, 8.89], [-8.78, 2.54, 10.96], [-8.79, 0.0, 12.99], [-6.59, 1.27, 14.71], [-8.79, 2.54, 17.72], [-6.59, 3.8, 19.44], [-6.59, 1.27, 21.48], [-8.79, 2.54, 23.52], [-6.59, 3.8, 25.24], [-6.59, 1.27, 28.25], [-8.79, 2.54, 29.97], [-8.79, 0.0, 31.98], [-6.6, 1.25, 34.06], [-8.77, 2.54, 35.77], [-4.39, 0.0, 7.18], [-2.19, 1.27, 8.89], [-4.39, 2.54, 10.96], [-4.39, 0.0, 12.99], [-2.2, 1.27, 14.71], [-4.39, 2.54, 17.72], [-2.2, 3.8, 19.44], [-2.2, 1.27, 21.48], [-4.39, 2.54, 23.52], [-2.2, 3.8, 25.24], [-2.2, 1.27, 28.25], [-4.39, 2.54, 29.97], [-4.39, -0.01, 32.01], [-2.21, 1.26, 34.05], [-4.42, 2.51, 35.76], [-6.58, 3.81, 7.18], [-4.39, 5.08, 8.89], [-6.59, 6.34, 10.96], [-6.59, 3.8, 12.99], [-4.39, 5.07, 14.71], [-6.59, 6.34, 17.72], [-4.39, 7.61, 19.44], [-4.39, 5.07, 21.48], [-6.59, 6.34, 23.52], [-4.39, 7.61, 25.24], [-4.39, 5.07, 28.25], [-6.59, 6.34, 29.97], [-6.6, 3.81, 32.01], [-4.41, 5.07, 34.08], [-6.59, 6.35, 35.8], [-10.98, 3.81, 7.18], [-8.78, 5.08, 8.89], [-8.78, -5.07, 10.96], [-8.79, -7.61, 12.99], [-8.79, 5.07, 14.71], [-8.79, -5.07, 17.72], [-6.59, -3.8, 19.44], [-8.79, 5.07, 21.48], [-8.79, -5.07, 23.52], [-6.59, -3.8, 25.24], [-8.79, 5.07, 28.25], [-8.79, -5.07, 29.97], [-10.98, 3.81, 32.02], [-8.78, 5.08, 34.07], [-8.8, -5.04, 35.74], [-2.19, 3.81, 7.18], [-8.78, -2.53, 8.89], [-2.19, 6.34, 10.96], [-2.2, 3.8, 12.99], [-8.79, -2.54, 14.71], [-2.2, 6.34, 17.72], [-8.79, 0.0, 19.44], [-8.79, -2.54, 21.48], [-2.2, 6.34, 23.52], [-8.79, 0.0, 25.24], [-8.79, -2.54, 28.25], [-2.2, 6.34, 29.97], [-2.21, 3.8, 32.02], [-8.8, -2.52, 34.05], [-2.2, 6.34, 35.78], [-4.39, 7.61, 7.18], [-2.19, 8.88, 8.89], [-2.19, -1.26, 10.96], [-4.39, 7.61, 12.99], [-2.2, 8.88, 14.71], [-2.2, -1.27, 17.72], [0.0, 0.0, 19.44], [-2.2, 8.88, 21.48], [-2.2, -1.27, 23.52], [0.0, 0.0, 25.24], [-2.2, 8.88, 28.25], [-2.2, -1.27, 29.97], [-4.39, 7.6, 32.02], [-2.19, 8.87, 34.06], [-2.17, -1.29, 35.75], [-10.06, 1.93, 61.94], [-8.6, 0.24, 60.59], [-8.6, 0.24, 57.81], [-10.06, 1.93, 56.46], [-8.59, 0.24, 53.29], [-10.06, 1.93, 51.95], [-10.06, 1.93, 49.17], [-8.59, 0.24, 47.82], [-10.06, 1.93, 44.65], [-8.6, 0.23, 43.3], [-8.6, 0.23, 40.51], [-10.1, 1.9, 39.17], [-8.6, -5.68, 61.94], [-9.33, 4.04, 60.59], [-9.33, 4.05, 57.81], [-8.6, -5.68, 56.46], [-9.33, 4.04, 53.29], [-8.6, -5.68, 51.95], [-8.59, -5.68, 49.17], [-9.33, 4.04, 47.82], [-8.6, -5.68, 44.65], [-9.33, 4.04, 43.31], [-9.32, 3.99, 40.54], [-8.6, -5.72, 39.23], [-9.33, -1.88, 61.94], [-7.87, -3.57, 60.59], [-7.86, -3.56, 57.81], [-9.33, -1.87, 56.46], [-7.86, -3.57, 53.29], [-9.33, -1.87, 51.95], [-9.33, -1.87, 49.17], [-7.86, -3.56, 47.82], [-9.33, -1.88, 44.65], [-7.86, -3.57, 43.3], [-7.86, -3.58, 40.53], [-9.31, -1.9, 39.16], [-7.13, 4.47, 61.94], [-5.67, 2.78, 60.59], [-5.67, 2.78, 57.81], [-7.13, 4.47, 56.46], [-5.67, 2.78, 53.29], [-7.13, 4.47, 51.95], [-7.13, 4.47, 49.17], [-5.66, 2.78, 47.82], [-7.13, 4.46, 44.65], [-5.67, 2.77, 43.3], [-5.66, 2.77, 40.51], [-7.14, 4.44, 39.15], [-5.67, -3.14, 61.94], [-6.4, 6.58, 60.59], [-6.4, 6.58, 57.81], [-5.67, -3.14, 56.46], [-6.4, 6.58, 53.29], [-5.67, -3.14, 51.95], [-5.66, -3.14, 49.17], [-6.4, 6.58, 47.82], [-5.67, -3.15, 44.65], [-6.4, 6.57, 43.3], [-6.41, 6.56, 40.5], [-5.67, -3.16, 39.15], [-6.4, 0.66, 61.94], [-4.94, -1.03, 60.59], [-4.93, -1.03, 57.81], [-6.4, 0.66, 56.46], [-4.93, -1.03, 53.29], [-6.4, 0.66, 51.95], [-6.4, 0.66, 49.17], [-4.93, -1.03, 47.82], [-6.4, 0.66, 44.65], [-4.94, -1.03, 43.3], [-4.98, -1.04, 40.52], [-6.41, 0.68, 39.15], [-4.2, 7.0, 61.94], [-2.74, 5.31, 60.59], [-2.74, 5.31, 57.81], [-4.2, 7.0, 56.46], [-2.74, 5.31, 53.29], [-4.2, 7.0, 51.95], [-4.2, 7.0, 49.17], [-2.74, 5.31, 47.82], [-4.21, 7.0, 44.65], [-2.74, 5.31, 43.3], [-2.73, 5.34, 40.52], [-4.22, 7.0, 39.15], [-2.74, -0.61, 61.94], [-3.47, 9.12, 60.59], [-3.47, 9.12, 57.81], [-2.74, -0.6, 56.46], [-3.47, 9.12, 53.29], [-2.74, -0.61, 51.95], [-2.74, -0.61, 49.17], [-3.47, 9.12, 47.82], [-2.74, -0.61, 44.65], [-3.47, 9.11, 43.31], [-3.51, 9.11, 40.53], [-2.77, -0.58, 39.22], [-3.47, 3.2, 61.94], [-2.01, 1.51, 60.59], [-2.01, 1.51, 57.81], [-3.47, 3.2, 56.46], [-2.0, 1.51, 53.29], [-3.47, 3.2, 51.95], [-3.47, 3.2, 49.17], [-2.0, 1.51, 47.82], [-3.47, 3.19, 44.65], [-2.01, 1.5, 43.33], [-2.01, 1.51, 40.57], [-3.44, 3.21, 39.2]], "largest_force_eV_per_A": 0.07}, "notes_on_the_results": {"warnings": ["Spin–orbit coupling may close or invert Bi₂Te₃'s gap, so its edges may be out by a few tenths of an eV.", "The comparison with measurements had no search of the whole zone, and took every spin–orbit shift from r²SCAN, so it doesn't test how the edges of Bi₂Te₃ are found here."]}, "run_times": ["structure search with the learned potential PET-MAD and D3 (213 atoms): 192 s on 16 vCPUs (AMD EPYC).", "r²SCAN+rVV10 potentials and edges of a bulk crystal in our DFT code, 2 runs (5 to 8 atoms): 7 to 8 s each on 16 vCPUs (AMD EPYC, Intel Xeon).", "HSE06 band edges of a bulk crystal in our DFT code, 2 runs (5 to 8 atoms): 10 to 14 s each on 16 vCPUs (AMD EPYC, Intel Xeon).", "r²SCAN+rVV10 relaxation of a slab in our DFT code, 3 runs (105 to 213 atoms): 43 to 365 s each on 16 vCPUs (AMD EPYC, Intel Xeon).", "r²SCAN+rVV10 single point of a slab in our DFT code, 3 runs (105 to 213 atoms): 68 to 603 s each on 16 vCPUs (AMD EPYC, Intel Xeon).", "HSE06 band edges of Bi₂Te₃, at listed points and over the zone, in our DFT code (5 atoms): 14 s on 16 vCPUs (AMD EPYC).", "HSE06 band edges of Bi₂Te₃ over the zone, without and with spin–orbit coupling, each started from r²SCAN, in our DFT code (5 atoms): 174 s on 16 vCPUs (Intel Xeon).", "HSE06 band edges of InSe, at listed points and over the zone, in our DFT code (8 atoms): 12 s on 16 vCPUs (Intel Xeon)."]}